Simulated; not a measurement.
{"material": "P2₁/m V₂O₅(001) on C2/m HgCdO₂(100)", "family": "junctions of semiconductors and insulators", "design": {"substrate": "HgCdO2", "film": "V2O5", "fit": 1}, "method": "One abrupt interface between two stoichiometric slabs in vacuum, at 0 K, with the film strained to the substrate. Indices are on the axes of each space group's standard setting. Each crystal was relaxed beforehand in r²SCAN+rVV10 in VASP. The learned potential PET-MAD ranked its faces and endings, and with D3 chose the arrangement, and but for magnetic metals and some other magnets set the film's thinning and inner displacements and each slab's far face, which DFT holds as they are. r²SCAN+rVV10 in our DFT code (PAW, 480 eV, dipole correction) relaxed up to 6 Å on each side of the interface, and the same atoms of each slab alone, for up to three pairs of endings. The values are those of the pair with the highest work of separation less the cost of its two cuts, which is the potential's less what the bare slabs gain in DFT. Band edges are those of the unstrained bulk crystals in HSE06, plus any spin–orbit shift from r²SCAN in VASP, lined up by the atoms' potentials in each slab's middle, and followed to the interface along any field there.", "check_against_measurements": {"summary": "The valence offsets were compared with published measurements on 103 pairs, whatever face was measured, and the conduction offsets on 40, many of them derived from measured gaps. They were 0.91 and 0.93 eV off (root mean square). Half of the valence offsets were within 0.38 eV, but 19 missed by over 1 eV, and the worst by 3.9 eV. Sorted afterwards, those with a face that is said to be made neutral by a partly filled plane, or with a warning of a field, did no better than predicting no change, and those with a gap of over 6 eV were about 1.2 eV off. The work and the dipole are unchecked. About a fifth of the library was added after this comparison: most of its magnets, ordered alloys and semimetals, every crystal of over 24 atoms, and those with Pr, Nd or a noble gas.", "properties": {"valence offset": {"bar": "missed, with a mean error in a change of 0.92 eV, against a bar of 0.35 and 1.76 for predicting no change", "least_change_taken_as_resolved": "0.95 eV"}, "conduction offset": {"bar": "missed, with a mean error in a change of 0.70 eV, against a bar of 0.35 and 1.42 for predicting no change", "least_change_taken_as_resolved": "0.95 eV"}}}, "known_limit": "Our DFT code often warns that a k-mesh, which is shifted off Γ, lacks the crystal's symmetry. For 107 bulk crystals with that warning, the HSE06 gaps were within 0.1 eV of VASP's. Its effect on the slabs is untested.", "warnings": ["Nothing tests how far the two crystals would react in time, or whether this interface could be grown. Other faces, endings or oxygen contents can give very different values."], "caution": "Some of these results are doubtful; see the notes after them.", "substrate": {"formula": "HgCdO2", "space_group": "C2/m", "lattice_lengths_A": [6.019, 3.463, 6.466], "face": "(100)", "cells_in_the_ending": 1, "outer_planes_before_relaxing": "O, HgCd at 0.7 Å, O at 1.4 Å, O at 2.9 Å", "on_the_relaxed_bare_face": "each element's outermost atom lies at a depth of 0.0 Å for O, 0.5 Å for Hg and 0.6 Å for Cd", "hse06_gap_eV": 1.85, "r2scan_rvv10_gap_without_spin_orbit_coupling_eV": 0.79, "spin_orbit_coupling_included": true, "bare_ionisation_energy_eV": 6.46, "bare_electron_affinity_eV": 4.61}, "film": {"formula": "V2O5", "space_group": "P2_1/m", "lattice_lengths_A": [6.248, 3.549, 6.996], "face": "(001)", "cells_in_the_ending": 1, "outer_planes_before_relaxing": "O, VO at 1.5 Å, O₂ at 2.2 Å, V at 2.8 Å", "on_the_relaxed_bare_face": "each element's outermost atom lies at a depth of 0.0 Å for O and 1.5 Å for V", "note": "The lattice lengths are the unstrained crystal's, and the bare levels the strained film's.", "hse06_gap_eV": 2.83, "r2scan_rvv10_gap_without_spin_orbit_coupling_eV": 1.75, "spin_orbit_coupling_included": false, "bare_ionisation_energy_eV": 9.8, "bare_electron_affinity_eV": 6.97}, "fit": "1 cell of V₂O₅(001) on 1 of HgCdO₂(100), with [010] along [010], in 22.4 Å² and 74 atoms; the film is strained by +3.5% and −2.4% in the plane and +0.7% along its normal", "values": {"valence_offset_eV": -1.9, "conduction_offset_eV": -0.91, "work_of_separation_J_per_m2": 0.55, "shortest_distance_across_A": 2.41, "interface_dipole_eV": 1.45, "alignment": "staggered (type II), with the lower conduction edge in V₂O₅ and the higher valence edge in HgCdO₂"}, "standard_errors": {"valence_offset_eV": 0.2, "conduction_offset_eV": 0.2, "interface_dipole_eV": 0.2}, "definitions": {"valence_offset_eV": "The film's valence edge less the substrate's.", "conduction_offset_eV": "The film's conduction edge less the substrate's.", "work_of_separation_J_per_m2": "The energy to part the interface into two relaxed slabs, with the film still strained.", "shortest_distance_across_A": "The shortest distance between an atom of the substrate and one of the film.", "interface_dipole_eV": "How far joining raises the film's levels against the substrate's, from where a common vacuum level puts them.", "standard_errors": "Rough allowances for tied endings, a field in a slab, charge in r²SCAN's bands or a semimetal's gap on the k-mesh. They aren't statistical, and leave out the method's own error."}, "search": ["the learned potential PET-MAD, with D3's dispersion, relaxed 32 placings, and has a work of separation of 0.59 J/m² for this one", "HgCdO₂ ends, before relaxing and in one cell of its face, in O, HgCd at 0.7 Å, O at 1.4 Å, O at 2.9 Å", "V₂O₅ ends, before relaxing and in one cell of its face, in O, VO at 1.5 Å, O₂ at 2.2 Å, V at 2.8 Å"], "other_endings": [], "bonding": "shortest distance across 2.41 Å (O–Cd, the film's atom first); contacts within 1.17 times their covalent radii and 0.7 Å of both atoms' shortest: O–Cd 4.5 per nm² at 2.41 Å", "structure": {"cell_A": [[3.463, 0.0, 0.0], [0.0, 6.466, 0.0], [0.0, 0.0, 57.6]], "symbols": "O Hg Cd O O Hg Cd O O Hg Cd O O Hg Cd O O Hg Cd O O Hg Cd O O Hg Cd O O Hg Cd O O O V O O V O O V O O V O O O O V O O V O O V O O V O O O O V O O V O O V O O V O O", "substrate_atoms": 32, "positions_from_the_learned_potential_A": [[1.73, 3.6, 6.88], [1.73, 5.49, 7.41], [3.46, 2.37, 7.51], [1.73, 0.92, 7.96], [0.0, 2.71, 9.76], [0.0, 4.57, 10.37], [1.73, 1.33, 10.29], [3.46, 6.44, 10.96], [1.73, 1.89, 12.53], [1.73, 3.76, 13.22], [0.0, 0.53, 13.22], [1.73, 5.63, 13.9], [0.0, 1.14, 15.45], [0.0, 3.01, 16.13], [1.73, 6.24, 16.13], [0.0, 4.88, 16.82], [1.73, 0.39, 18.36], [1.73, 2.26, 19.05], [0.0, 5.49, 19.05], [1.73, 4.12, 19.73], [0.0, 6.1, 21.28], [0.0, 1.5, 21.96], [1.73, 4.74, 21.96], [0.0, 3.37, 22.65], [1.74, 5.3, 24.19], [1.73, 0.7, 24.82], [0.0, 3.94, 24.89], [1.73, 2.56, 25.45], [0.01, 4.4, 27.12], [0.0, 6.29, 27.74], [1.73, 2.99, 27.73], [0.0, 1.71, 28.27], [0.02, 1.79, 50.72], [0.01, 6.03, 49.35], [0.02, 1.37, 49.22], [1.75, 1.51, 48.55], [0.01, 3.45, 48.56], [0.01, 4.95, 47.97], [1.74, 5.29, 47.49], [0.01, 0.81, 46.95], [1.74, 1.16, 46.48], [1.74, 2.66, 45.91], [0.01, 4.6, 45.88], [1.74, 4.74, 45.22], [1.75, 0.07, 45.11], [0.02, 1.83, 43.69], [1.75, 4.38, 43.7], [0.02, 6.14, 42.29], [0.02, 1.47, 42.16], [1.75, 1.62, 41.5], [0.02, 3.58, 41.55], [0.02, 5.04, 40.9], [1.75, 5.36, 40.41], [0.02, 0.88, 39.93], [1.75, 1.21, 39.44], [1.75, 2.67, 38.79], [0.02, 4.62, 38.84], [1.75, 4.77, 38.18], [1.75, 0.11, 38.06], [0.02, 1.87, 36.65], [1.75, 4.42, 36.65], [0.01, 6.16, 35.23], [0.01, 1.51, 35.13], [1.74, 1.62, 34.46], [0.01, 3.55, 34.44], [0.01, 5.06, 33.88], [1.74, 5.4, 33.37], [0.01, 0.93, 32.83], [1.74, 1.3, 32.41], [1.74, 2.79, 31.82], [0.01, 4.74, 31.81], [1.74, 4.91, 31.18], [1.74, 0.21, 30.98], [1.74, 4.44, 29.66]], "relaxed_positions_A": [[1.73, 3.6, 6.88], [1.73, 5.49, 7.41], [3.46, 2.37, 7.51], [1.73, 0.92, 7.96], [0.0, 2.71, 9.76], [0.0, 4.57, 10.37], [1.73, 1.33, 10.29], [3.46, 6.44, 10.96], [1.73, 1.89, 12.53], [1.73, 3.76, 13.22], [0.0, 0.53, 13.22], [1.73, 5.63, 13.9], [0.0, 1.14, 15.45], [0.0, 3.01, 16.13], [1.73, 6.24, 16.13], [0.0, 4.88, 16.82], [1.73, 0.39, 18.36], [1.73, 2.26, 19.05], [0.0, 5.49, 19.05], [1.73, 4.12, 19.73], [0.0, 6.1, 21.28], [0.0, 1.5, 21.96], [1.73, 4.74, 21.96], [0.0, 3.37, 22.65], [1.73, 5.3, 24.2], [1.73, 0.7, 24.83], [0.0, 3.94, 24.87], [1.73, 2.57, 25.46], [0.0, 4.4, 27.15], [0.0, 6.29, 27.76], [1.73, 2.98, 27.71], [0.0, 1.72, 28.29], [0.01, 1.85, 50.71], [0.01, 6.08, 49.34], [0.01, 1.43, 49.21], [1.74, 1.56, 48.54], [0.0, 3.51, 48.55], [0.0, 5.0, 47.96], [1.74, 5.35, 47.48], [0.0, 0.87, 46.94], [1.73, 1.22, 46.47], [1.74, 2.72, 45.89], [0.0, 4.65, 45.86], [1.74, 4.79, 45.21], [1.74, 0.12, 45.09], [0.01, 1.88, 43.68], [1.74, 4.43, 43.68], [0.01, 6.19, 42.27], [0.01, 1.53, 42.15], [1.74, 1.68, 41.49], [0.01, 3.64, 41.54], [0.01, 5.09, 40.89], [1.74, 5.42, 40.39], [0.01, 0.94, 39.92], [1.74, 1.26, 39.43], [1.74, 2.72, 38.78], [0.01, 4.68, 38.83], [1.74, 4.83, 38.17], [1.74, 0.16, 38.05], [0.01, 1.92, 36.63], [1.74, 4.47, 36.64], [0.01, 6.2, 35.23], [0.01, 1.57, 35.11], [1.74, 1.65, 34.45], [0.01, 3.58, 34.45], [0.01, 5.1, 33.89], [1.74, 5.43, 33.36], [0.01, 0.92, 32.84], [1.74, 1.29, 32.38], [1.74, 2.79, 31.79], [0.01, 4.74, 31.81], [1.74, 4.86, 31.18], [1.74, 0.18, 30.98], [1.74, 4.42, 29.64]], "largest_force_eV_per_A": 0.033}, "notes_on_the_results": {"warnings": ["The slab of HgCdO₂ carries a field, by which its levels are put 0.15 eV higher at the interface than in its middle. The values are less sure for that.", "In r²SCAN's narrower gaps the two crystals' bands overlap, so charge that passes between them may make the offsets too small."]}, "run_times": ["structure search with the learned potential PET-MAD and D3 (74 atoms): 193 s on 16 vCPUs (AMD EPYC).", "r²SCAN+rVV10 potentials and edges of a bulk crystal in our DFT code, 2 runs (4 to 14 atoms): 4 to 6 s each on 16 vCPUs (AMD EPYC).", "HSE06 band edges of a bulk crystal in our DFT code, 2 runs (4 to 14 atoms): 6 to 11 s each on 16 vCPUs (AMD EPYC).", "r²SCAN+rVV10 relaxation of a slab in our DFT code, 3 runs (32 to 74 atoms): 37 to 226 s each on 16 vCPUs (AMD EPYC).", "r²SCAN+rVV10 single point of a slab in our DFT code, 3 runs (32 to 74 atoms): 23 to 68 s each on 16 vCPUs (AMD EPYC)."]}